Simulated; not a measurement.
{"series": "Single impacts of Ar at 50 eV on a rearranged form of bare β-Si₃N₄(0001), at 30° from the normal", "what_changes": "the aim, and with it the azimuth", "about": "These values are gathered from the members' own records, and the series may have further members that aren't given here. A pair of members is compared in the methods that have both. The methods disagree on it if two put it in opposite orders, each by more than any stated margin, and it's otherwise too close to tell if one is within that margin. Signs are counted likewise. A percentage is null where the mean size is within the margin. Agreement between methods doesn't show that they're right.", "quantities": [{"quantity": "the share of its energy that the projectile takes away, in %", "methods_and_checks": ["Each value is from one trajectory of a neutral atom into a slab at rest, by Born–Oppenheimer dynamics in VASP in the functional that is named. It hasn't been checked against measurements. The periodic cells are small, which can change what leaves and the damage. Such cells were tested against much larger ones with Ar, on a learned potential. Where either cell lost an atom off its top, both lost as many in about 70%. The counts of broken bonds differed by 28% of their mean. Bonds are judged by distance."], "members": [{"member": "point 1 of an evenly scattered sequence", "note": "In r²SCAN: The Ar is reflected, and keeps 4.96 eV (9.9% of its energy). Nothing else leaves within 440 fs. No bond is left broken or new.", "r²SCAN": 9.9}, {"member": "point 2 of an evenly scattered sequence", "note": "In r²SCAN: The Ar is reflected, and keeps 4.05 eV (8.1% of its energy). Nothing else leaves within 484 fs. No bond is left broken or new. Its own record lists a doubt.", "r²SCAN": 8.1}]}, {"quantity": "the projectile's greatest depth beneath the host's highest atom, in Å", "methods_and_checks": ["Each value is from one trajectory of a neutral atom into a slab at rest, by Born–Oppenheimer dynamics in VASP in the functional that is named. It hasn't been checked against measurements."], "members": [{"member": "point 1 of an evenly scattered sequence", "r²SCAN": 1.69}, {"member": "point 2 of an evenly scattered sequence", "note": "Its own record lists a doubt.", "r²SCAN": 3.02}]}, {"quantity": "the greatest kinetic energy of any of the slab's atoms, in eV", "methods_and_checks": ["Each value is from one trajectory of a neutral atom into a slab at rest, by Born–Oppenheimer dynamics in VASP in the functional that is named. It hasn't been checked against measurements."], "members": [{"member": "point 1 of an evenly scattered sequence", "r²SCAN": 9.65}, {"member": "point 2 of an evenly scattered sequence", "note": "Its own record lists a doubt.", "r²SCAN": 9.68}]}, {"quantity": "the potential energy at the step with the greatest force on the projectile, in eV", "methods_and_checks": ["Single points in VASP on structures from one r²SCAN trajectory for each member, counted from the slab at rest and the projectile far away. All the methods share those structures, and what an impact leaves is partly chance, so their agreement doesn't make a jump between members a trend. No such energy has been checked against a measurement."], "members": [{"member": "point 1 of an evenly scattered sequence", "r²SCAN": 21.68, "r²SCAN+rVV10": 21.44, "PBEsol": 20.41, "RPBE": 22.11}, {"member": "point 2 of an evenly scattered sequence", "note": "Its own record lists a doubt.", "r²SCAN": 27.92, "r²SCAN+rVV10": 27.64, "PBEsol": 25.84, "RPBE": 27.72}], "agreement": {"margin": 0.2, "all methods": {"on_each_member's_sign": {"agree": 2, "disagree": 0}, "on_each_pair's_order": {"agree": 1, "disagree": 0}}, "r²SCAN+rVV10 against r²SCAN": {"on_each_member's_sign": {"agree": 2, "disagree": 0}, "on_each_pair's_order": {"agree": 1, "disagree": 0}, "mean_difference": -0.26, "mean_absolute_difference_as_percent_of_the_mean_size": 1.0, "mean_absolute_difference_in_changes_between_members_as_percent_of_their_mean_size": 0.6}, "PBEsol against r²SCAN": {"on_each_member's_sign": {"agree": 2, "disagree": 0}, "on_each_pair's_order": {"agree": 1, "disagree": 0}, "mean_difference": -1.68, "mean_absolute_difference_as_percent_of_the_mean_size": 6.8, "mean_absolute_difference_in_changes_between_members_as_percent_of_their_mean_size": 13.0}, "RPBE against r²SCAN": {"on_each_member's_sign": {"agree": 2, "disagree": 0}, "on_each_pair's_order": {"agree": 1, "disagree": 0}, "mean_difference": 0.115, "mean_absolute_difference_as_percent_of_the_mean_size": 1.3, "mean_absolute_difference_in_changes_between_members_as_percent_of_their_mean_size": 10.1}}}]}